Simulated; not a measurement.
{"series": "Co clusters on bare ZrN(100)", "what_changes": "the number of atoms", "about": "These values are gathered from the members' own records, and the series may have further members that aren't given here. A pair of members is compared in the methods that have both. The methods disagree on it if two put it in opposite orders, each by more than any stated margin, and it's otherwise too close to tell if one is within that margin. Signs are counted likewise. A percentage is null where the mean size is within the margin. Agreement between methods doesn't show that they're right.", "quantities": [{"quantity": "binding of the last atom, against a lone adatom, in eV", "methods_and_checks": ["Slab DFT in our DFT code, on the lowest flat and heaped clusters that a search with learned potentials and DFT found. Each semilocal method relaxed those, and any hybrid's or VASP's values are single points. A positive binding is a gain. One that breaks or much stretches a bond of the slab counts as reacted, and is used only where no other was found, or where most clusters react. A cluster is heaped if an atom sits on top of others, or stands over 1.2 Å above one and clearly further from the slab, so an upright one counts. Any other is called flat, and can be tilted, puckered or even three-dimensional. Either may be a saddle. This method missed our own marks against measurements. In r²SCAN+rVV10, dimers' binding on metals had a median error of 47% (0.09 eV; always guessing the measured median gives 34%), too strong in 6 of 14, with the right sign in 10 of 11 changes over 0.1 eV. Lone atoms' binding, nearly all on metals, had a median error of 26% (0.53 eV; always guessing the measured median gives 15%), too strong in 21 of 26, with the right sign in 48 of 62 changes over 0.1 eV. Whether the flat cluster of six is the lower gave the observed wetting in 50 of 59 pairs, and wrongly said 'wets' in 9 and 'does not wet' in 0, while guessing that metals alone are wetted gets 50. No nitride, silica or passivated face was among these. The search can miss a form's lowest cluster, and the slab, its mesh or a sheet's cell can be too small. A search of twice the effort from another seed, on 25 random pairs whose surface mostly stays intact, ended over 0.1 eV lower for 8 of 129 structures and as much higher for 1 (by at most 1.2 eV, or 11% of that one's binding against free atoms). It found 6 forms that the first hadn't, and missed 3. With a denser mesh (and a metal one layer thicker) or a wider sheet, the binding per atom of 12 clusters of four against free atoms moved by at most 0.09 eV (2%). Heaped less flat moved by at most 0.11 eV (10% of its mean size), but for one case whose new search missed the lowest heap, by 2.0 eV."], "members": [{"member": "2 atoms", "r²SCAN+rVV10": 0.79, "RPBE": 0.82}, {"member": "3 atoms", "r²SCAN+rVV10": 0.62, "RPBE": 0.58}, {"member": "4 atoms", "r²SCAN+rVV10": 1.2, "RPBE": 1.27}, {"member": "5 atoms", "note": "Its flat form's atoms differ in height by 1.1 Å, so that form isn't a level layer.", "r²SCAN+rVV10": 1.57, "RPBE": 1.48}, {"member": "6 atoms", "note": "Its flat form's atoms differ in height by 1.1 Å, so that form isn't a level layer.", "r²SCAN+rVV10": 1.02, "RPBE": 0.96}], "agreement": {"margin": 0.05, "RPBE against r²SCAN+rVV10": {"on_each_member's_sign": {"agree": 5, "disagree": 0}, "on_each_pair's_order": {"agree": 10, "disagree": 0}, "mean_difference": -0.018, "mean_absolute_difference_as_percent_of_the_mean_size": 5.6, "mean_absolute_difference_in_changes_between_members_as_percent_of_their_mean_size": 17.7}}}, {"quantity": "energy per atom over the bulk metal, in eV", "methods_and_checks": ["Slab DFT in our DFT code, on the lowest flat and heaped clusters that a search with learned potentials and DFT found. Each semilocal method relaxed those, and any hybrid's or VASP's values are single points. A positive binding is a gain. One that breaks or much stretches a bond of the slab counts as reacted, and is used only where no other was found, or where most clusters react. A cluster is heaped if an atom sits on top of others, or stands over 1.2 Å above one and clearly further from the slab, so an upright one counts. Any other is called flat, and can be tilted, puckered or even three-dimensional. Either may be a saddle. This method missed our own marks against measurements. In r²SCAN+rVV10, dimers' binding on metals had a median error of 47% (0.09 eV; always guessing the measured median gives 34%), too strong in 6 of 14, with the right sign in 10 of 11 changes over 0.1 eV. Lone atoms' binding, nearly all on metals, had a median error of 26% (0.53 eV; always guessing the measured median gives 15%), too strong in 21 of 26, with the right sign in 48 of 62 changes over 0.1 eV. Whether the flat cluster of six is the lower gave the observed wetting in 50 of 59 pairs, and wrongly said 'wets' in 9 and 'does not wet' in 0, while guessing that metals alone are wetted gets 50. No nitride, silica or passivated face was among these. The search can miss a form's lowest cluster, and the slab, its mesh or a sheet's cell can be too small. A search of twice the effort from another seed, on 25 random pairs whose surface mostly stays intact, ended over 0.1 eV lower for 8 of 129 structures and as much higher for 1 (by at most 1.2 eV, or 11% of that one's binding against free atoms). It found 6 forms that the first hadn't, and missed 3. With a denser mesh (and a metal one layer thicker) or a wider sheet, the binding per atom of 12 clusters of four against free atoms moved by at most 0.09 eV (2%). Heaped less flat moved by at most 0.11 eV (10% of its mean size), but for one case whose new search missed the lowest heap, by 2.0 eV."], "members": [{"member": "2 atoms", "r²SCAN+rVV10": 1.55, "RPBE": 1.47}, {"member": "3 atoms", "r²SCAN+rVV10": 1.47, "RPBE": 1.41}, {"member": "4 atoms", "r²SCAN+rVV10": 1.29, "RPBE": 1.21}, {"member": "5 atoms", "note": "Its flat form's atoms differ in height by 1.1 Å, so that form isn't a level layer.", "r²SCAN+rVV10": 1.11, "RPBE": 1.05}, {"member": "6 atoms", "note": "Its flat form's atoms differ in height by 1.1 Å, so that form isn't a level layer.", "r²SCAN+rVV10": 1.08, "RPBE": 1.03}], "agreement": {"margin": 0.04, "RPBE against r²SCAN+rVV10": {"on_each_member's_sign": {"agree": 5, "disagree": 0}, "on_each_pair's_order": {"agree": 9, "disagree": 0, "too_close_to_tell": 1}, "mean_difference": -0.066, "mean_absolute_difference_as_percent_of_the_mean_size": 5.1, "mean_absolute_difference_in_changes_between_members_as_percent_of_their_mean_size": 6.2}}}, {"quantity": "heaped less flat, for the whole cluster (positive if flat is lower), in eV", "methods_and_checks": ["Slab DFT in our DFT code, on the lowest flat and heaped clusters that a search with learned potentials and DFT found. Each semilocal method relaxed those, and any hybrid's or VASP's values are single points. A positive binding is a gain. One that breaks or much stretches a bond of the slab counts as reacted, and is used only where no other was found, or where most clusters react. A cluster is heaped if an atom sits on top of others, or stands over 1.2 Å above one and clearly further from the slab, so an upright one counts. Any other is called flat, and can be tilted, puckered or even three-dimensional. Either may be a saddle. This method missed our own marks against measurements. In r²SCAN+rVV10, dimers' binding on metals had a median error of 47% (0.09 eV; always guessing the measured median gives 34%), too strong in 6 of 14, with the right sign in 10 of 11 changes over 0.1 eV. Lone atoms' binding, nearly all on metals, had a median error of 26% (0.53 eV; always guessing the measured median gives 15%), too strong in 21 of 26, with the right sign in 48 of 62 changes over 0.1 eV. Whether the flat cluster of six is the lower gave the observed wetting in 50 of 59 pairs, and wrongly said 'wets' in 9 and 'does not wet' in 0, while guessing that metals alone are wetted gets 50. No nitride, silica or passivated face was among these. The search can miss a form's lowest cluster, and the slab, its mesh or a sheet's cell can be too small. A search of twice the effort from another seed, on 25 random pairs whose surface mostly stays intact, ended over 0.1 eV lower for 8 of 129 structures and as much higher for 1 (by at most 1.2 eV, or 11% of that one's binding against free atoms). It found 6 forms that the first hadn't, and missed 3. With a denser mesh (and a metal one layer thicker) or a wider sheet, the binding per atom of 12 clusters of four against free atoms moved by at most 0.09 eV (2%). Heaped less flat moved by at most 0.11 eV (10% of its mean size), but for one case whose new search missed the lowest heap, by 2.0 eV."], "members": [{"member": "4 atoms", "r²SCAN+rVV10": -0.26, "RPBE": -0.38}, {"member": "5 atoms", "note": "Its flat form's atoms differ in height by 1.1 Å, so that form isn't a level layer.", "r²SCAN+rVV10": -0.91, "RPBE": -0.77}, {"member": "6 atoms", "note": "Its flat form's atoms differ in height by 1.1 Å, so that form isn't a level layer.", "r²SCAN+rVV10": -0.91, "RPBE": -0.76}], "agreement": {"margin": 0.05, "RPBE against r²SCAN+rVV10": {"on_each_member's_sign": {"agree": 3, "disagree": 0}, "on_each_pair's_order": {"agree": 2, "disagree": 0, "too_close_to_tell": 1}, "mean_difference": 0.0567, "mean_absolute_difference_as_percent_of_the_mean_size": 19.7, "mean_absolute_difference_in_changes_between_members_as_percent_of_their_mean_size": 41.5}}}]}